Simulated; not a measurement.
{"material": "R-3m Y₂C(0001) on R3c BaB₂O₄(11-20)", "family": "metals on semiconductors and insulators", "design": {"substrate": "BaB2O4", "film": "Y2C", "fit": 1}, "method": "One abrupt interface between two stoichiometric slabs in vacuum, at 0 K, with the film strained to the substrate. Indices are on the axes of each space group's standard setting. Each crystal was relaxed beforehand in r²SCAN+rVV10 in VASP. The learned potential PET-MAD ranked its faces and endings, and with D3 chose the arrangement, and but for magnetic metals and some other magnets set the film's thinning and inner displacements and each slab's far face, which DFT holds as they are. r²SCAN+rVV10 in our DFT code (PAW, 480 eV, dipole correction) relaxed up to 6 Å on each side of the interface, and the same atoms of each slab alone, for up to three pairs of endings. The values are those of the pair with the highest work of separation less the cost of its two cuts, which is the potential's less what the bare slabs gain in DFT. Band edges are those of the unstrained bulk crystals in HSE06, plus any spin–orbit shift from r²SCAN in VASP, lined up by the atoms' potentials in each slab's middle, and followed to the interface along any field there.", "check_against_measurements": {"summary": "The barriers were compared with published measurements on 249 pairs, whatever face was measured and with a pair's two barriers related by its measured gap, and were 0.45 eV off for electrons and 0.53 for holes (root mean square), with the largest misses on wide gaps. Their differences between two substrates under one metal beat predicting none, though for electrons only narrowly without the gaps of over 5 eV, but those between two metals on one substrate didn't: they were 0.44 eV off against 0.38, though 70% of those measured at 0.2 eV or more had the right sign. The works were compared with those of 62 pairs, mostly from liquid drops on ceramics or glass and then raised by 28% (the median by which the solid metals' calculated surface energies exceed their liquids' measured surface tensions), and were 0.76 J/m² too high on average, most of all on nitrides, SiC and diamond, and their differences were worse than predicting none (1.04 against 0.54 J/m²). The dipole is unchecked. Where two metals' barriers were calculated to differ by 0.65 eV or more, the measured difference was typically a third of that, so a ranking of metals is the calculation's, and may not hold in real contacts. The 25 electron barriers that were calculated at 0.6 eV or less, with 1.5 eV or more for holes, were 0.5 eV too low on average. About a fifth of the library was added after this comparison: most of its magnets, ordered alloys and semimetals, every crystal of over 24 atoms, and those with Pr, Nd or a noble gas. Eleven electron barriers with those metals, seven of them Cr's, were then 0.77 eV off, or 0.43 without Cr on BN, which was 2.2 eV too low. Three more were stopped unfinished.", "properties": {"electron barrier": {"bar": "missed, with an error in a change of substrate of 0.63 eV, against a bar of 0.40 and 1.31 for predicting no change", "least_change_taken_as_resolved": "0.65 eV"}, "hole barrier": {"bar": "missed, with an error in a change of substrate of 0.80 eV, against a bar of 0.40 and 1.71 for predicting no change", "least_change_taken_as_resolved": "0.8 eV"}}, "failed": {"a barrier's change between two metals on one substrate": "an error of 0.44 eV, against a bar of 0.40 and 0.38 for predicting no change", "work of separation": "an error in a change of 1.04 J/m², against a bar of 0.45 and 0.54 for predicting no change"}}, "known_limit": "Against measurements of liquid metals on crystals with a gap, this method's works of separation did worse than predicting no change. They are those of ideal, clean faces, and can be many times the measured ones, above all on diamond, SiC and nitrides.", "warnings": ["Only those faces of BaB₂O₄ that have small cells were tried, so it may have one of lower energy.", "Nothing tests how far the two crystals would react in time, or whether this interface could be grown. Other faces, endings or oxygen contents can give very different values."], "caution": "Some of these results are doubtful; see the notes after them.", "substrate": {"formula": "BaB2O4", "space_group": "R3c", "lattice_lengths_A": [12.534, 12.534, 12.445], "face": "(11-20)", "cells_in_the_ending": 1, "outer_planes_before_relaxing": "O₂, Ba₂O at 0.5 Å, BaO at 0.9 Å, B₂O₂ at 1.3 Å", "on_the_relaxed_bare_face": "each element's outermost atom lies at a depth of 0.0 Å for O, 0.4 Å for Ba and 1.2 Å for B", "hse06_gap_eV": 6.72, "r2scan_rvv10_gap_without_spin_orbit_coupling_eV": 5.47, "spin_orbit_coupling_included": true, "bare_ionisation_energy_eV": 6.66, "bare_electron_affinity_eV": -0.06}, "film": {"formula": "Y2C", "space_group": "R-3m", "lattice_lengths_A": [3.61, 3.61, 18.305], "face": "(0001)", "cells_in_the_ending": 1, "outer_planes_before_relaxing": "Y, C at 1.3 Å, Y at 2.7 Å", "on_the_relaxed_bare_face": "each element's outermost atom lies at a depth of 0.0 Å for Y and 1.2 Å for C", "note": "The lattice lengths are the unstrained crystal's, and the bare levels the strained film's.", "bare_work_function_eV": 3.98}, "fit": "16 cells of Y₂C(0001) on 2 of BaB₂O₄(11-20), with [7-2-50] along [0001], in 180.1 Å² and 348 atoms; the film is strained by +4.5% and −4.5% in the plane and +0.1% along its normal", "values": {"electron_barrier_eV": 0.13, "hole_barrier_eV": 6.59, "work_of_separation_J_per_m2": 0.73, "shortest_distance_across_A": 2.34, "interface_dipole_eV": 3.91}, "standard_errors": {"electron_barrier_eV": 0.07, "hole_barrier_eV": 0.07, "interface_dipole_eV": 0.07}, "definitions": {"electron_barrier_eV": "The substrate's conduction edge less the Fermi level.", "hole_barrier_eV": "The Fermi level less the substrate's valence edge.", "work_of_separation_J_per_m2": "The energy to part the interface into two relaxed slabs, with the film still strained.", "shortest_distance_across_A": "The shortest distance between an atom of the substrate and one of the film.", "interface_dipole_eV": "How far joining raises the film's levels against the substrate's, from where a common vacuum level puts them.", "standard_errors": "Rough allowances for tied endings, a field in a slab, charge in r²SCAN's bands or a semimetal's gap on the k-mesh. They aren't statistical, and leave out the method's own error."}, "search": ["the learned potential PET-MAD, with D3's dispersion, relaxed 32 placings, and has a work of separation of 1.18 J/m² for this one", "BaB₂O₄ ends, before relaxing and in one cell of its face, in O₂, Ba₂O at 0.5 Å, BaO at 0.9 Å, B₂O₂ at 1.3 Å", "Y₂C ends, before relaxing and in one cell of its face, in Y, C at 1.3 Å, Y at 2.7 Å"], "other_endings": [], "bonding": "shortest distance across 2.34 Å (Y–O, the film's atom first); contacts within 1.17 times their covalent radii and 0.7 Å of both atoms' shortest: Y–O 7.2 per nm² at 2.34–2.92 Å, Y–Ba 2.8 per nm² at 3.47–4.02 Å", "structure": {"cell_A": [[6.19, 10.797, 0.0], [-10.492, 10.797, 0.0], [0.0, 0.0, 43.2]], "symbols": "O O Ba Ba O O Ba B B O O B O O B O B O O B O O B O O B O B O O B O O B B Ba O O Ba Ba O O O O Ba Ba O O Ba B B O O B O O B O B O O B O O B O O B O B O O B O O B B Ba O O Ba Ba O O O O Ba Ba O O Ba B B O O B O O B O B O O B O O B O O B O B O O B O O B B Ba O O Ba Ba O O O O Ba Ba O O Ba B B O O B O O B O B O O B O O B O O B O B O O B O O B B Ba O O Ba Ba O O O O Ba Ba O O Ba B B O O B O O B O B O O B O O B O O B O B O O B O O B B Ba O O Ba Ba O O O O Ba Ba O O Ba B B O O B O O B O B O O B O O B O O B O B O O B O O B B Ba O O Ba Ba O O Y C Y Y C Y Y C Y Y C Y Y C Y Y C Y Y C Y Y C Y Y C Y Y C Y Y C Y Y C Y Y C Y Y C Y Y C Y Y C Y Y C Y Y C Y Y C Y Y C Y Y C Y Y C Y Y C Y Y C Y Y C Y Y C Y Y C Y Y C Y Y C Y Y C Y Y C Y Y C Y", "substrate_atoms": 252, "positions_from_the_learned_potential_A": [[-4.91, 19.23, 7.4], [-8.96, 10.65, 7.79], [-0.64, 7.1, 7.84], [-3.99, 13.91, 8.14], [-4.97, 16.23, 8.1], [-6.41, 13.04, 8.47], [-6.49, 10.38, 8.44], [-5.1, 19.59, 8.63], [-9.36, 11.14, 8.92], [-8.44, 14.35, 8.65], [3.41, 6.45, 8.71], [-5.85, 16.66, 8.99], [0.0, 1.17, 9.16], [0.05, 4.83, 8.95], [-7.31, 13.71, 9.17], [4.32, 9.53, 9.15], [1.16, 4.28, 9.43], [1.54, 7.83, 9.36], [-4.16, 19.16, 9.64], [2.64, 7.14, 9.65], [-8.56, 10.88, 10.09], [-5.54, 16.53, 10.37], [-2.47, 12.52, 10.41], [-7.17, 13.8, 10.57], [-3.53, 13.3, 10.58], [4.14, 9.82, 10.51], [1.42, 4.38, 10.82], [-4.24, 19.46, 11.0], [3.01, 10.38, 10.92], [3.11, 7.09, 11.0], [-8.78, 11.44, 11.35], [0.56, 1.45, 11.46], [5.17, 9.48, 11.39], [-6.24, 17.18, 11.41], [-8.04, 14.47, 11.45], [-3.2, 16.15, 11.79], [-1.25, 8.18, 11.89], [-8.0, 11.24, 12.39], [1.28, 8.72, 12.29], [-5.52, 12.62, 12.35], [-5.79, 17.12, 12.65], [-7.87, 14.38, 12.76], [-3.7, 14.38, 13.62], [0.54, 6.33, 13.73], [0.79, 1.94, 14.04], [-5.07, 19.64, 14.09], [-3.98, 11.31, 14.21], [2.94, 8.19, 14.54], [3.07, 5.41, 14.57], [-3.88, 14.59, 14.91], [0.09, 6.5, 14.96], [0.98, 9.45, 14.97], [-5.97, 12.33, 15.02], [-4.74, 11.66, 15.23], [-1.1, 7.15, 15.28], [-1.13, 10.52, 15.4], [2.12, 8.76, 15.41], [-4.98, 15.26, 15.44], [0.0, 9.97, 15.82], [-7.88, 13.54, 15.84], [-2.95, 14.09, 15.85], [-6.79, 12.83, 16.05], [0.85, 6.03, 16.07], [-4.4, 11.43, 16.58], [-3.69, 18.23, 16.6], [2.3, 8.69, 16.8], [-4.78, 18.94, 16.81], [-5.24, 15.37, 16.82], [0.26, 9.86, 17.2], [-3.12, 14.16, 17.23], [-6.37, 15.91, 17.24], [-6.35, 12.55, 17.36], [0.51, 6.26, 17.41], [-0.72, 6.93, 17.62], [-4.27, 14.85, 17.68], [-5.15, 11.9, 17.69], [1.37, 9.19, 17.73], [-2.18, 10.81, 18.07], [-0.16, 2.79, 18.1], [1.27, 5.91, 18.43], [-8.16, 14.24, 18.56], [3.88, 7.33, 18.61], [-4.71, 11.73, 18.92], [1.55, 8.98, 19.02], [-4.77, 19.78, 19.89], [-8.88, 11.73, 19.99], [-0.4, 7.38, 20.09], [-3.9, 14.17, 20.25], [-4.57, 16.58, 20.99], [-6.59, 14.04, 21.56], [-6.46, 10.98, 20.52], [-5.01, 19.87, 21.18], [-9.35, 11.98, 21.2], [1.72, 4.17, 21.35], [3.68, 6.48, 21.29], [-5.6, 16.78, 21.76], [-0.17, 1.6, 21.44], [-0.48, 5.08, 21.28], [-7.66, 14.59, 22.09], [4.22, 9.46, 21.64], [0.63, 4.82, 21.92], [1.6, 7.56, 21.66], [-4.1, 19.54, 22.24], [2.69, 6.99, 22.12], [-8.57, 11.84, 22.39], [-5.53, 16.57, 23.17], [-2.36, 13.12, 22.88], [-7.79, 14.81, 23.51], [-3.35, 13.98, 23.01], [3.82, 9.46, 22.97], [0.68, 5.16, 23.29], [-4.46, 19.53, 23.62], [2.6, 9.88, 23.25], [2.91, 6.89, 23.52], [-8.94, 12.38, 23.65], [0.35, 2.27, 23.69], [4.72, 9.05, 23.94], [-6.48, 17.04, 24.08], [1.63, 4.63, 24.16], [-2.97, 16.63, 23.78], [-1.95, 8.42, 24.71], [-8.18, 12.19, 24.71], [0.53, 8.49, 23.81], [-5.61, 13.4, 24.02], [-6.3, 16.87, 25.39], [1.48, 4.74, 25.49], [-2.76, 8.43, 7.4], [-0.62, 10.65, 7.79], [-2.79, 17.9, 7.84], [-1.84, 3.11, 8.14], [-2.82, 5.43, 8.1], [1.93, 13.04, 8.47], [1.86, 10.38, 8.44], [-2.95, 8.79, 8.63], [-1.02, 11.14, 8.92], [-0.1, 14.35, 8.65], [-4.93, 6.45, 8.71], [-3.7, 5.87, 8.99], [-2.15, 11.97, 9.16], [-2.11, 15.63, 8.95], [1.03, 13.71, 9.17], [-4.02, 9.53, 9.15], [-0.99, 15.08, 9.43], [-6.8, 7.83, 9.36], [-2.01, 8.36, 9.64], [-5.7, 7.14, 9.65], [-0.22, 10.88, 10.09], [-3.39, 5.73, 10.37], [-0.31, 1.73, 10.41], [1.18, 13.8, 10.57], [-1.38, 2.5, 10.58], [-4.2, 9.82, 10.51], [-0.73, 15.18, 10.82], [-2.09, 8.66, 11.0], [-5.33, 10.38, 10.92], [-5.23, 7.09, 11.0], [-0.44, 11.44, 11.35], [-1.59, 12.25, 11.46], [-3.17, 9.48, 11.39], [-4.09, 6.38, 11.41], [0.3, 14.47, 11.45], [-1.05, 5.35, 11.79], [-3.4, 18.97, 11.89], [0.34, 11.24, 12.39], [-7.06, 8.72, 12.29], [2.82, 12.62, 12.35], [-3.63, 6.33, 12.65], [0.47, 14.38, 12.76], [-1.54, 3.58, 13.62], [-1.61, 17.12, 13.73], [-1.36, 12.73, 14.04], [-2.92, 8.84, 14.09], [4.36, 11.31, 14.21], [-5.41, 8.19, 14.54], [0.92, 16.21, 14.57], [-1.73, 3.79, 14.91], [-2.06, 17.29, 14.96], [-7.36, 9.45, 14.97], [2.38, 12.33, 15.02], [3.61, 11.66, 15.23], [-3.26, 17.95, 15.28], [-9.47, 10.52, 15.4], [-6.22, 8.76, 15.41], [-2.83, 4.46, 15.44], [-8.34, 9.97, 15.82], [0.46, 13.54, 15.84], [-0.79, 3.3, 15.85], [1.55, 12.83, 16.05], [-1.3, 16.83, 16.07], [3.94, 11.43, 16.58], [-1.54, 7.43, 16.6], [-6.04, 8.69, 16.8], [-2.63, 8.14, 16.81], [-3.09, 4.58, 16.82], [-8.08, 9.86, 17.2], [-0.97, 3.36, 17.23], [-4.22, 5.12, 17.24], [1.99, 12.55, 17.36], [-1.64, 17.06, 17.41], [-2.87, 17.73, 17.62], [-2.11, 4.05, 17.68], [3.19, 11.9, 17.69], [-6.97, 9.19, 17.73], [6.16, 10.81, 18.07], [-2.31, 13.59, 18.1], [-0.88, 16.71, 18.43], [0.18, 14.24, 18.56], [-4.46, 7.33, 18.61], [3.63, 11.73, 18.92], [-6.79, 8.98, 19.02], [-2.62, 8.98, 19.89], [-0.54, 11.73, 19.99], [-2.48, 18.21, 20.1], [-2.0, 3.29, 20.13], [-3.3, 5.7, 21.3], [1.95, 13.32, 21.24], [1.98, 10.75, 20.62], [-2.89, 9.26, 21.16], [-0.9, 11.92, 21.25], [0.22, 14.92, 21.31], [-5.18, 7.18, 21.43], [-4.14, 6.42, 21.99], [-1.96, 12.75, 21.59], [-1.77, 16.16, 21.56], [1.25, 14.21, 21.9], [-3.92, 10.13, 21.51], [-0.76, 15.53, 22.08], [-7.05, 8.62, 21.76], [-2.18, 8.7, 22.3], [-6.14, 7.79, 22.21], [-0.26, 11.33, 22.42], [-4.06, 6.51, 23.42], [-0.57, 2.15, 22.66], [1.45, 14.42, 23.29], [-1.79, 2.63, 22.79], [-4.4, 10.32, 22.81], [-0.64, 15.42, 23.5], [-2.62, 8.89, 23.65], [-5.47, 11.06, 23.01], [-6.14, 7.54, 23.6], [-0.64, 11.61, 23.76], [-1.67, 12.53, 23.95], [-3.77, 9.64, 23.84], [-5.02, 7.05, 24.26], [0.41, 14.81, 24.16], [-1.95, 5.05, 23.65], [-3.6, 19.18, 24.57], [0.0, 11.08, 24.81], [-7.61, 9.75, 23.98], [2.53, 12.21, 24.02], [-4.91, 7.07, 25.6], [0.47, 14.59, 25.48], [-3.7, 15.84, 35.8], [-5.74, 16.53, 34.5], [-5.15, 14.51, 33.12], [-5.81, 16.57, 29.8], [-5.18, 14.52, 28.57], [-3.79, 15.81, 27.2], [4.17, 7.74, 35.8], [2.13, 8.43, 34.5], [2.72, 6.42, 33.12], [2.07, 8.46, 29.74], [2.66, 6.44, 28.39], [4.12, 7.77, 27.02], [-2.8, 19.21, 35.8], [-4.84, 19.9, 34.5], [-4.26, 17.89, 33.12], [-4.92, 19.93, 29.68], [-4.38, 17.9, 28.31], [-2.88, 19.2, 26.99], [1.55, 10.44, 35.8], [-0.49, 11.13, 34.5], [0.09, 9.12, 33.12], [-0.56, 11.13, 29.67], [-0.01, 9.11, 28.27], [1.47, 10.5, 27.04], [5.07, 11.11, 35.8], [3.03, 11.8, 34.5], [3.61, 9.79, 33.12], [2.93, 11.84, 29.73], [3.5, 9.85, 28.35], [4.94, 11.24, 27.07], [-8.1, 11.79, 35.8], [0.35, 1.68, 34.5], [-9.56, 10.46, 33.12], [0.28, 1.68, 29.7], [-9.66, 10.46, 28.23], [-8.07, 11.86, 27.05], [-1.07, 13.14, 35.8], [-3.11, 13.83, 34.5], [-2.53, 11.81, 33.12], [-3.1, 13.78, 29.8], [-2.55, 11.76, 28.28], [-1.08, 13.2, 26.95], [2.44, 13.81, 35.8], [0.4, 14.5, 34.5], [0.99, 12.49, 33.12], [0.32, 14.5, 29.72], [0.89, 12.52, 28.28], [2.39, 13.97, 27.09], [-0.23, 3.69, 35.8], [-2.27, 4.38, 34.5], [-1.69, 2.37, 33.12], [-2.32, 4.41, 29.76], [-1.75, 2.4, 28.43], [-0.24, 3.78, 27.05], [-7.21, 15.16, 35.8], [1.24, 5.06, 34.5], [-8.67, 13.84, 33.12], [1.19, 5.03, 29.78], [-8.74, 13.84, 28.35], [-7.26, 15.3, 27.07], [-0.18, 16.51, 35.8], [-2.22, 17.2, 34.5], [-1.64, 15.19, 33.12], [-2.27, 17.17, 29.72], [-1.71, 15.13, 28.35], [-0.21, 16.52, 27.01], [-2.86, 6.39, 35.8], [-4.9, 7.08, 34.5], [-4.31, 5.07, 33.12], [-4.97, 7.08, 29.74], [-4.38, 5.12, 28.37], [-2.97, 6.5, 27.03], [0.66, 7.07, 35.8], [-1.38, 7.75, 34.5], [-0.8, 5.74, 33.12], [-1.44, 7.76, 29.71], [-0.83, 5.74, 28.38], [0.67, 7.03, 27.14], [-5.48, 9.09, 35.8], [-7.52, 9.78, 34.5], [-6.94, 7.77, 33.12], [-7.6, 9.74, 29.71], [-7.0, 7.76, 28.34], [-5.49, 9.06, 27.08], [-1.96, 9.76, 35.8], [-4.0, 10.45, 34.5], [-3.42, 8.44, 33.12], [-4.01, 10.41, 29.74], [-3.46, 8.45, 28.3], [-1.97, 9.76, 26.94], [-4.59, 12.46, 35.8], [-6.63, 13.15, 34.5], [-6.04, 11.14, 33.12], [-6.72, 13.15, 29.81], [-6.07, 11.13, 28.47], [-4.61, 12.51, 27.25]], "relaxed_positions_A": [[-4.91, 19.23, 7.4], [-8.96, 10.65, 7.79], [-0.64, 7.1, 7.84], [-3.99, 13.91, 8.14], [-4.97, 16.23, 8.1], [-6.41, 13.04, 8.47], [-6.49, 10.38, 8.44], [-5.1, 19.59, 8.63], [-9.36, 11.14, 8.92], [-8.44, 14.35, 8.65], [3.41, 6.45, 8.71], [-5.85, 16.66, 8.99], [0.0, 1.17, 9.16], [0.05, 4.83, 8.95], [-7.31, 13.71, 9.17], [4.32, 9.53, 9.15], [1.16, 4.28, 9.43], [1.54, 7.83, 9.36], [-4.16, 19.16, 9.64], [2.64, 7.14, 9.65], [-8.56, 10.88, 10.09], [-5.54, 16.53, 10.37], [-2.47, 12.52, 10.41], [-7.17, 13.8, 10.57], [-3.53, 13.3, 10.58], [4.14, 9.82, 10.51], [1.42, 4.38, 10.82], [-4.24, 19.46, 11.0], [3.01, 10.38, 10.92], [3.11, 7.09, 11.0], [-8.78, 11.44, 11.35], [0.56, 1.45, 11.46], [5.17, 9.48, 11.39], [-6.24, 17.18, 11.41], [-8.04, 14.47, 11.45], [-3.2, 16.15, 11.79], [-1.25, 8.18, 11.89], [-8.0, 11.24, 12.39], [1.28, 8.72, 12.29], [-5.52, 12.62, 12.35], [-5.79, 17.12, 12.65], [-7.87, 14.38, 12.76], [-3.7, 14.38, 13.62], [0.54, 6.33, 13.73], [0.79, 1.94, 14.04], [-5.07, 19.64, 14.09], [-3.98, 11.31, 14.21], [2.94, 8.19, 14.54], [3.07, 5.41, 14.57], [-3.88, 14.59, 14.91], [0.09, 6.5, 14.96], [0.98, 9.45, 14.97], [-5.97, 12.33, 15.02], [-4.74, 11.66, 15.23], [-1.1, 7.15, 15.28], [-1.13, 10.52, 15.4], [2.12, 8.76, 15.41], [-4.98, 15.26, 15.44], [0.0, 9.97, 15.82], [-7.88, 13.54, 15.84], [-2.95, 14.09, 15.85], [-6.79, 12.83, 16.05], [0.85, 6.03, 16.07], [-4.4, 11.43, 16.58], [-3.69, 18.23, 16.6], [2.3, 8.69, 16.8], [-4.78, 18.94, 16.81], [-5.24, 15.37, 16.82], [0.26, 9.86, 17.2], [-3.12, 14.16, 17.23], [-6.37, 15.91, 17.24], [-6.35, 12.55, 17.36], [0.51, 6.26, 17.41], [-0.72, 6.93, 17.62], [-4.27, 14.85, 17.68], [-5.15, 11.9, 17.69], [1.37, 9.19, 17.73], [-2.18, 10.81, 18.07], [-0.16, 2.79, 18.1], [1.27, 5.91, 18.43], [-8.16, 14.24, 18.56], [3.88, 7.33, 18.61], [-4.71, 11.73, 18.92], [1.55, 8.98, 19.02], [-4.77, 19.78, 19.89], [-8.88, 11.73, 19.99], [-0.47, 7.35, 20.22], [-3.94, 14.27, 20.37], [-4.74, 16.7, 20.72], [-6.53, 13.96, 21.29], [-6.46, 11.0, 20.62], [-5.03, 19.89, 21.18], [-9.39, 11.94, 21.2], [1.75, 4.03, 21.25], [3.54, 6.49, 21.23], [-5.68, 16.89, 21.63], [-0.24, 1.46, 21.4], [-0.41, 5.01, 21.27], [-7.57, 14.49, 21.93], [4.18, 9.44, 21.59], [0.71, 4.69, 21.89], [1.5, 7.59, 21.72], [-4.11, 19.6, 22.21], [2.61, 7.02, 22.14], [-8.6, 11.84, 22.39], [-5.48, 16.77, 23.02], [-2.43, 13.11, 22.85], [-7.61, 14.71, 23.32], [-3.46, 13.93, 22.96], [3.83, 9.61, 22.94], [0.79, 4.96, 23.26], [-4.46, 19.64, 23.61], [2.61, 10.06, 23.17], [2.92, 6.94, 23.51], [-9.07, 12.26, 23.68], [0.15, 2.01, 23.7], [4.78, 9.35, 23.91], [-6.4, 17.17, 24.03], [1.8, 4.44, 24.09], [-3.05, 16.52, 24.02], [-1.86, 8.52, 24.69], [-8.33, 12.08, 24.75], [0.63, 8.58, 23.98], [-5.63, 13.26, 24.11], [-6.13, 17.03, 25.32], [1.74, 4.43, 25.4], [-2.76, 8.43, 7.4], [-0.62, 10.65, 7.79], [-2.79, 17.9, 7.84], [-1.84, 3.11, 8.14], [-2.82, 5.43, 8.1], [1.93, 13.04, 8.47], [1.86, 10.38, 8.44], [-2.95, 8.79, 8.63], [-1.02, 11.14, 8.92], [-0.1, 14.35, 8.65], [-4.93, 6.45, 8.71], [-3.7, 5.87, 8.99], [-2.15, 11.97, 9.16], [-2.11, 15.63, 8.95], [1.03, 13.71, 9.17], [-4.02, 9.53, 9.15], [-0.99, 15.08, 9.43], [-6.8, 7.83, 9.36], [-2.01, 8.36, 9.64], [-5.7, 7.14, 9.65], [-0.22, 10.88, 10.09], [-3.39, 5.73, 10.37], [-0.31, 1.73, 10.41], [1.18, 13.8, 10.57], [-1.38, 2.5, 10.58], [-4.2, 9.82, 10.51], [-0.73, 15.18, 10.82], [-2.09, 8.66, 11.0], [-5.33, 10.38, 10.92], [-5.23, 7.09, 11.0], [-0.44, 11.44, 11.35], [-1.59, 12.25, 11.46], [-3.17, 9.48, 11.39], [-4.09, 6.38, 11.41], [0.3, 14.47, 11.45], [-1.05, 5.35, 11.79], [-3.4, 18.97, 11.89], [0.34, 11.24, 12.39], [-7.06, 8.72, 12.29], [2.82, 12.62, 12.35], [-3.63, 6.33, 12.65], [0.47, 14.38, 12.76], [-1.54, 3.58, 13.62], [-1.61, 17.12, 13.73], [-1.36, 12.73, 14.04], [-2.92, 8.84, 14.09], [4.36, 11.31, 14.21], [-5.41, 8.19, 14.54], [0.92, 16.21, 14.57], [-1.73, 3.79, 14.91], [-2.06, 17.29, 14.96], [-7.36, 9.45, 14.97], [2.38, 12.33, 15.02], [3.61, 11.66, 15.23], [-3.26, 17.95, 15.28], [-9.47, 10.52, 15.4], [-6.22, 8.76, 15.41], [-2.83, 4.46, 15.44], [-8.34, 9.97, 15.82], [0.46, 13.54, 15.84], [-0.79, 3.3, 15.85], [1.55, 12.83, 16.05], [-1.3, 16.83, 16.07], [3.94, 11.43, 16.58], [-1.54, 7.43, 16.6], [-6.04, 8.69, 16.8], [-2.63, 8.14, 16.81], [-3.09, 4.58, 16.82], [-8.08, 9.86, 17.2], [-0.97, 3.36, 17.23], [-4.22, 5.12, 17.24], [1.99, 12.55, 17.36], [-1.64, 17.06, 17.41], [-2.87, 17.73, 17.62], [-2.11, 4.05, 17.68], [3.19, 11.9, 17.69], [-6.97, 9.19, 17.73], [6.16, 10.81, 18.07], [-2.31, 13.59, 18.1], [-0.88, 16.71, 18.43], [0.18, 14.24, 18.56], [-4.46, 7.33, 18.61], [3.63, 11.73, 18.92], [-6.79, 8.98, 19.02], [-2.62, 8.98, 19.89], [-0.54, 11.73, 19.99], [-2.5, 18.22, 20.23], [-2.01, 3.32, 20.19], [-3.21, 5.77, 21.1], [1.8, 13.5, 20.87], [1.93, 10.82, 20.71], [-2.87, 9.27, 21.17], [-0.93, 11.95, 21.25], [0.13, 15.08, 21.24], [-5.06, 7.24, 21.38], [-4.03, 6.43, 21.89], [-1.96, 12.83, 21.55], [-1.93, 16.16, 21.65], [1.17, 14.29, 21.72], [-3.86, 10.19, 21.51], [-0.84, 15.59, 22.1], [-6.97, 8.6, 21.78], [-2.17, 8.68, 22.27], [-6.02, 7.8, 22.22], [-0.29, 11.37, 22.39], [-3.95, 6.4, 23.31], [-0.72, 1.94, 22.63], [1.42, 14.35, 23.1], [-1.95, 2.42, 22.69], [-4.38, 10.29, 22.81], [-0.64, 15.41, 23.49], [-2.57, 8.91, 23.64], [-5.48, 11.0, 22.99], [-5.96, 7.53, 23.59], [-0.69, 11.64, 23.75], [-1.77, 12.49, 23.91], [-3.77, 9.58, 23.81], [-4.87, 6.94, 24.23], [0.46, 14.76, 24.07], [-1.85, 4.92, 23.68], [-3.63, 19.22, 24.55], [-0.02, 11.15, 24.78], [-7.53, 9.66, 24.09], [2.43, 12.26, 24.29], [-4.72, 6.86, 25.55], [0.61, 14.48, 25.36], [-3.68, 15.83, 35.93], [-5.72, 16.52, 34.63], [-5.14, 14.51, 33.25], [-5.8, 16.56, 29.93], [-5.14, 14.55, 28.71], [-3.76, 15.8, 27.34], [4.19, 7.74, 35.93], [2.15, 8.43, 34.63], [2.73, 6.41, 33.25], [2.08, 8.43, 29.93], [2.68, 6.42, 28.49], [4.09, 7.77, 27.15], [-2.79, 19.21, 35.93], [-4.83, 19.9, 34.63], [-4.25, 17.88, 33.25], [-4.91, 19.91, 29.83], [-4.37, 17.93, 28.44], [-2.86, 19.19, 27.16], [1.57, 10.44, 35.93], [-0.47, 11.13, 34.63], [0.11, 9.11, 33.25], [-0.57, 11.14, 29.82], [-0.01, 9.11, 28.44], [1.53, 10.44, 27.28], [5.08, 11.11, 35.93], [3.04, 11.8, 34.63], [3.62, 9.79, 33.25], [2.95, 11.85, 29.93], [3.54, 9.83, 28.55], [4.94, 11.24, 27.26], [-8.09, 11.79, 35.93], [0.37, 1.68, 34.63], [-9.54, 10.46, 33.25], [0.31, 1.69, 29.85], [-9.62, 10.46, 28.34], [-8.05, 11.85, 27.16], [-1.06, 13.14, 35.93], [-3.1, 13.82, 34.63], [-2.51, 11.81, 33.25], [-3.1, 13.81, 29.94], [-2.54, 11.77, 28.4], [-1.08, 13.23, 27.1], [2.46, 13.81, 35.93], [0.42, 14.5, 34.63], [1.0, 12.49, 33.25], [0.33, 14.52, 29.87], [0.9, 12.53, 28.42], [2.41, 13.96, 27.26], [-0.22, 3.69, 35.93], [-2.26, 4.38, 34.63], [-1.67, 2.36, 33.25], [-2.31, 4.4, 29.94], [-1.71, 2.41, 28.59], [-0.26, 3.79, 27.2], [-7.2, 15.16, 35.93], [1.26, 5.05, 34.63], [-8.65, 13.84, 33.25], [1.21, 5.02, 29.91], [-8.67, 13.83, 28.46], [-7.24, 15.26, 27.18], [-0.17, 16.51, 35.93], [-2.21, 17.2, 34.63], [-1.62, 15.18, 33.25], [-2.26, 17.18, 29.88], [-1.66, 15.15, 28.5], [-0.2, 16.57, 27.14], [-2.84, 6.39, 35.93], [-4.88, 7.08, 34.63], [-4.3, 5.06, 33.25], [-4.95, 7.09, 29.9], [-4.36, 5.11, 28.52], [-2.94, 6.45, 27.18], [0.67, 7.06, 35.93], [-1.37, 7.75, 34.63], [-0.78, 5.74, 33.25], [-1.46, 7.74, 29.88], [-0.82, 5.73, 28.58], [0.64, 7.06, 27.31], [-5.46, 9.09, 35.93], [-7.5, 9.78, 34.63], [-6.92, 7.76, 33.25], [-7.59, 9.75, 29.88], [-6.97, 7.76, 28.55], [-5.51, 9.1, 27.25], [-1.95, 9.76, 35.93], [-3.99, 10.45, 34.63], [-3.41, 8.44, 33.25], [-4.02, 10.43, 29.9], [-3.44, 8.44, 28.43], [-1.97, 9.76, 27.11], [-4.57, 12.46, 35.93], [-6.61, 13.15, 34.63], [-6.03, 11.14, 33.25], [-6.69, 13.15, 29.94], [-6.05, 11.13, 28.66], [-4.6, 12.49, 27.39]], "largest_force_eV_per_A": 0.04}, "notes_on_the_results": {"warnings": ["The slab of BaB₂O₄ carries a field, by which its levels are put 0.45 eV lower at the interface than in its middle. The values are less sure for that.", "The joined cell has rearranged, moving an atom of O in BaB₂O₄ by 1.3 Å, and another search could end elsewhere.", "Alone, the slab of BaB₂O₄ has rearranged, moving an atom of O by 1.9 Å. Its bare levels are that slab's, and the work is measured against it."]}, "run_times": ["structure search with the learned potential PET-MAD and D3 (348 atoms): 1,275 s on 16 vCPUs (Intel Xeon).", "r²SCAN+rVV10 potentials and edges of a bulk crystal in our DFT code (42 atoms): 18 s on 16 vCPUs (AMD EPYC).", "HSE06 band edges of a bulk crystal in our DFT code (42 atoms): 25 s on 60 vCPUs (AMD EPYC).", "r²SCAN+rVV10 relaxation of a slab in our DFT code (348 atoms): 11,038 s on 60 vCPUs (Intel Xeon).", "r²SCAN+rVV10 relaxation of a slab in our DFT code (348 atoms): 3,542 s on 60 vCPUs (Intel Xeon).", "r²SCAN+rVV10 single point of a slab in our DFT code (348 atoms): 1,420 s on 60 vCPUs (AMD EPYC).", "r²SCAN+rVV10 relaxation of a slab in our DFT code (252 atoms): 293 s on 16 vCPUs (AMD EPYC).", "r²SCAN+rVV10 single point of a slab in our DFT code (252 atoms): 367 s on 16 vCPUs (AMD EPYC).", "r²SCAN+rVV10 relaxation of a slab in our DFT code (96 atoms): 308 s on 16 vCPUs (AMD EPYC).", "r²SCAN+rVV10 single point of a slab in our DFT code (96 atoms): 199 s on 16 vCPUs (AMD EPYC)."]}